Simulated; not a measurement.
{"series": "Selective deposition: each precursor on a layer of aniline on bare NiSi(010), in the setting Pnma, whose b is the shortest axis", "what_changes": "the precursor", "about": "These values are gathered from the members' own records, and the series may have further members that aren't given here. A pair of members is compared in the methods that have both. The methods disagree on it if two put it in opposite orders, each by more than any stated margin, and it's otherwise too close to tell if one is within that margin. Signs are counted likewise. A percentage is null where the mean size is within the margin. Agreement between methods doesn't show that they're right.", "quantities": [{"quantity": "the whole precursor's adsorption energy on the full layer, in eV", "methods_and_checks": ["Plane-wave PAW DFT on slabs in the DFT code. Learned potentials proposed the structures, r²SCAN+rVV10 converged them, and any other method is a single point on those. Energies have no zero-point terms. Each member has the fastest of its searched reactions, by transition-state theory at 250 °C and 10 Pa, so the sort can change along the series. A product can fall back until its by-product leaves, or until a further step uses it up, which is assumed to take a second. An H atom that splits off an arriving molecule on a metal is assumed not to return. The layer is one packing in a small periodic cell, on an ideal slab, and a missing molecule repeats in every cell. A real layer has a range of gaps, and boundaries and dirt, and can spread aside to make room. A co-reactant can also change it, as by hydrolysing a silane's remaining ligands. So these numbers don't say whether a real film grows. No barrier in a layer has been checked against a measurement. Forty cases on layers were searched again, from another seed and with twice the effort. In r²SCAN+rVV10, 76 bound states moved by 0.06 eV on average (5% of the binding), and three were lower by 0.2 to 0.9 eV. 126 reactions' tops moved by 0.15 eV (13% of their mean distance from the gas's level): 12 were lower by 0.2 to 1.3 eV, and 14 higher by 0.2 to 1.0. So the fastest rate at 250 °C moved over a hundredfold on 17 of 75 faces. Both searches share their potentials and their rules for sites, and can miss the same path. These are calculated steps on ideal slabs, and no forecast of whether or where a film grows, even where the methods agree. A rule that we built on such steps called 22 of 50 published cases of selective deposition rightly (44%), where always saying “no selectivity” gets 25."], "members": [{"member": "Hf(NMe₂)₄ [tetrakis(dimethylamido)hafnium]", "r²SCAN+rVV10": -0.92, "rev-vdW-DF2": -0.84, "optB88-vdW": -1.2}, {"member": "HfCl₄ [hafnium tetrachloride]", "r²SCAN+rVV10": -0.71, "rev-vdW-DF2": -0.56, "optB88-vdW": -0.77}, {"member": "MoCl₅ [molybdenum pentachloride]", "note": "It's held by a transfer of charge, with no bond, and so this depends on its coverage.", "r²SCAN+rVV10": -1.58, "rev-vdW-DF2": -1.28, "optB88-vdW": -1.56}, {"member": "MoO₂Cl₂ [dichlorodioxomolybdenum]", "r²SCAN+rVV10": -0.72, "rev-vdW-DF2": -0.64, "optB88-vdW": -0.86}, {"member": "Ru(EtCp)₂ [bis(ethylcyclopentadienyl)ruthenium]", "r²SCAN+rVV10": -1.02, "rev-vdW-DF2": -0.93, "optB88-vdW": -1.28}, {"member": "Ru(tmm)(CO)₃ [tricarbonyl(trimethylenemethane)ruthenium]", "r²SCAN+rVV10": -0.81, "rev-vdW-DF2": -0.74, "optB88-vdW": -1.04}], "agreement": {"margin": 0.1, "all methods": {"on_each_member's_sign": {"agree": 6, "disagree": 0}, "on_each_pair's_order": {"agree": 10, "disagree": 0, "too_close_to_tell": 5}}, "rev-vdW-DF2 against r²SCAN+rVV10": {"on_each_member's_sign": {"agree": 6, "disagree": 0}, "on_each_pair's_order": {"agree": 10, "disagree": 0, "too_close_to_tell": 5}, "mean_difference": 0.128, "mean_absolute_difference_as_percent_of_the_mean_size": 13.4, "mean_absolute_difference_in_changes_between_members_as_percent_of_their_mean_size": 25.6}, "optB88-vdW against r²SCAN+rVV10": {"on_each_member's_sign": {"agree": 6, "disagree": 0}, "on_each_pair's_order": {"agree": 11, "disagree": 0, "too_close_to_tell": 4}, "mean_difference": -0.158, "mean_absolute_difference_as_percent_of_the_mean_size": 17.2, "mean_absolute_difference_in_changes_between_members_as_percent_of_their_mean_size": 40.9}}}, {"quantity": "the energy of the fastest reaction's top on the full layer, from the reactants, in eV", "methods_and_checks": ["Plane-wave PAW DFT on slabs in the DFT code. Learned potentials proposed the structures, r²SCAN+rVV10 converged them, and any other method is a single point on those. Energies have no zero-point terms. Each member has the fastest of its searched reactions, by transition-state theory at 250 °C and 10 Pa, so the sort can change along the series. A product can fall back until its by-product leaves, or until a further step uses it up, which is assumed to take a second. An H atom that splits off an arriving molecule on a metal is assumed not to return. The layer is one packing in a small periodic cell, on an ideal slab, and a missing molecule repeats in every cell. A real layer has a range of gaps, and boundaries and dirt, and can spread aside to make room. A co-reactant can also change it, as by hydrolysing a silane's remaining ligands. So these numbers don't say whether a real film grows. No barrier in a layer has been checked against a measurement. Forty cases on layers were searched again, from another seed and with twice the effort. In r²SCAN+rVV10, 76 bound states moved by 0.06 eV on average (5% of the binding), and three were lower by 0.2 to 0.9 eV. 126 reactions' tops moved by 0.15 eV (13% of their mean distance from the gas's level): 12 were lower by 0.2 to 1.3 eV, and 14 higher by 0.2 to 1.0. So the fastest rate at 250 °C moved over a hundredfold on 17 of 75 faces. Both searches share their potentials and their rules for sites, and can miss the same path. These are calculated steps on ideal slabs, and no forecast of whether or where a film grows, even where the methods agree. A rule that we built on such steps called 22 of 50 published cases of selective deposition rightly (44%), where always saying “no selectivity” gets 25."], "members": [{"member": "Hf(NMe₂)₄ [tetrakis(dimethylamido)hafnium]", "note": "Hf(NMe₂)₄ → C₈H₂₃HfN₄* + H*, by C–H scission.", "r²SCAN+rVV10": 0.93, "rev-vdW-DF2": 1.05, "optB88-vdW": 0.71}, {"member": "HfCl₄ [hafnium tetrachloride]", "note": "[C₆H₅N]H* + HfCl₄ → [C₆H₅N]HfCl₃* + HCl, where the inhibitor's group is in square brackets. Its top is a constrained structure, and no saddle. The path was still rising at its top, so the true one may be higher, unless that rise was only the springs' strain.", "r²SCAN+rVV10": 0.9, "rev-vdW-DF2": 1.0, "optB88-vdW": 0.82}, {"member": "MoCl₅ [molybdenum pentachloride]", "note": "MoCl₅ → MoCl₄* + Cl*. Its product has no bond to the surface, and may desorb.", "r²SCAN+rVV10": -0.91, "rev-vdW-DF2": -0.57, "optB88-vdW": -0.86}, {"member": "MoO₂Cl₂ [dichlorodioxomolybdenum]", "note": "[C₆H₅N]H* + MoO₂Cl₂ → [C₆H₅N]MoOCl₂(OH)*, where the inhibitor's group is in square brackets.", "r²SCAN+rVV10": 0.31, "rev-vdW-DF2": 0.62, "optB88-vdW": 0.44}, {"member": "Ru(EtCp)₂ [bis(ethylcyclopentadienyl)ruthenium]", "note": "Ru(EtCp)₂ → C₁₄H₁₇Ru* + H*, by C–H scission, where the product has changes beyond this equation (1 C–H bond formed with the surface's H). Its product has no bond to the surface, and may desorb. Somewhere on its path other bonds changed too, or an inhibitor was pushed up.", "r²SCAN+rVV10": 2.11, "rev-vdW-DF2": 2.14, "optB88-vdW": 1.84}, {"member": "Ru(tmm)(CO)₃ [tricarbonyl(trimethylenemethane)ruthenium]", "note": "Ru(tmm)(CO)₃ → Ru(tmm)(CO)₂* + CO*.", "r²SCAN+rVV10": 1.64, "rev-vdW-DF2": 1.72, "optB88-vdW": 1.34}], "agreement": {"margin": 0.1, "all methods": {"on_each_member's_sign": {"agree": 6, "disagree": 0}, "on_each_pair's_order": {"agree": 14, "disagree": 0, "too_close_to_tell": 1}}, "rev-vdW-DF2 against r²SCAN+rVV10": {"on_each_member's_sign": {"agree": 6, "disagree": 0}, "on_each_pair's_order": {"agree": 14, "disagree": 0, "too_close_to_tell": 1}, "mean_difference": 0.163, "mean_absolute_difference_as_percent_of_the_mean_size": 14.4, "mean_absolute_difference_in_changes_between_members_as_percent_of_their_mean_size": 11.8}, "optB88-vdW against r²SCAN+rVV10": {"on_each_member's_sign": {"agree": 6, "disagree": 0}, "on_each_pair's_order": {"agree": 14, "disagree": 0, "too_close_to_tell": 1}, "mean_difference": -0.115, "mean_absolute_difference_as_percent_of_the_mean_size": 15.4, "mean_absolute_difference_in_changes_between_members_as_percent_of_their_mean_size": 17.0}}}, {"quantity": "the whole precursor's adsorption energy on the layer with one molecule missing, in eV", "methods_and_checks": ["Plane-wave PAW DFT on slabs in the DFT code. Learned potentials proposed the structures, r²SCAN+rVV10 converged them, and any other method is a single point on those. Energies have no zero-point terms. Each member has the fastest of its searched reactions, by transition-state theory at 250 °C and 10 Pa, so the sort can change along the series. A product can fall back until its by-product leaves, or until a further step uses it up, which is assumed to take a second. An H atom that splits off an arriving molecule on a metal is assumed not to return. The layer is one packing in a small periodic cell, on an ideal slab, and a missing molecule repeats in every cell. A real layer has a range of gaps, and boundaries and dirt, and can spread aside to make room. A co-reactant can also change it, as by hydrolysing a silane's remaining ligands. So these numbers don't say whether a real film grows. No barrier in a layer has been checked against a measurement. Forty cases on layers were searched again, from another seed and with twice the effort. In r²SCAN+rVV10, 76 bound states moved by 0.06 eV on average (5% of the binding), and three were lower by 0.2 to 0.9 eV. 126 reactions' tops moved by 0.15 eV (13% of their mean distance from the gas's level): 12 were lower by 0.2 to 1.3 eV, and 14 higher by 0.2 to 1.0. So the fastest rate at 250 °C moved over a hundredfold on 17 of 75 faces. Both searches share their potentials and their rules for sites, and can miss the same path. These are calculated steps on ideal slabs, and no forecast of whether or where a film grows, even where the methods agree. A rule that we built on such steps called 22 of 50 published cases of selective deposition rightly (44%), where always saying “no selectivity” gets 25."], "members": [{"member": "Hf(NMe₂)₄ [tetrakis(dimethylamido)hafnium]", "r²SCAN+rVV10": -1.17, "rev-vdW-DF2": -1.05, "optB88-vdW": -1.44}, {"member": "HfCl₄ [hafnium tetrachloride]", "r²SCAN+rVV10": -0.97, "rev-vdW-DF2": -0.75, "optB88-vdW": -0.9}, {"member": "MoCl₅ [molybdenum pentachloride]", "r²SCAN+rVV10": -2.66, "rev-vdW-DF2": -2.03, "optB88-vdW": -2.25}, {"member": "MoO₂Cl₂ [dichlorodioxomolybdenum]", "r²SCAN+rVV10": -2.76, "rev-vdW-DF2": -2.21, "optB88-vdW": -2.41}, {"member": "Ru(EtCp)₂ [bis(ethylcyclopentadienyl)ruthenium]", "r²SCAN+rVV10": -1.24, "rev-vdW-DF2": -1.15, "optB88-vdW": -1.52}, {"member": "Ru(tmm)(CO)₃ [tricarbonyl(trimethylenemethane)ruthenium]", "r²SCAN+rVV10": -0.92, "rev-vdW-DF2": -0.85, "optB88-vdW": -1.13}], "agreement": {"margin": 0.1, "all methods": {"on_each_member's_sign": {"agree": 6, "disagree": 0}, "on_each_pair's_order": {"agree": 12, "disagree": 0, "too_close_to_tell": 3}}, "rev-vdW-DF2 against r²SCAN+rVV10": {"on_each_member's_sign": {"agree": 6, "disagree": 0}, "on_each_pair's_order": {"agree": 12, "disagree": 0, "too_close_to_tell": 3}, "mean_difference": 0.28, "mean_absolute_difference_as_percent_of_the_mean_size": 17.3, "mean_absolute_difference_in_changes_between_members_as_percent_of_their_mean_size": 29.8}, "optB88-vdW against r²SCAN+rVV10": {"on_each_member's_sign": {"agree": 6, "disagree": 0}, "on_each_pair's_order": {"agree": 12, "disagree": 0, "too_close_to_tell": 3}, "mean_difference": 0.0117, "mean_absolute_difference_as_percent_of_the_mean_size": 16.4, "mean_absolute_difference_in_changes_between_members_as_percent_of_their_mean_size": 39.0}}}, {"quantity": "the energy of the fastest reaction's top on the layer with one molecule missing, from the reactants, in eV", "methods_and_checks": ["Plane-wave PAW DFT on slabs in the DFT code. Learned potentials proposed the structures, r²SCAN+rVV10 converged them, and any other method is a single point on those. Energies have no zero-point terms. Each member has the fastest of its searched reactions, by transition-state theory at 250 °C and 10 Pa, so the sort can change along the series. A product can fall back until its by-product leaves, or until a further step uses it up, which is assumed to take a second. An H atom that splits off an arriving molecule on a metal is assumed not to return. The layer is one packing in a small periodic cell, on an ideal slab, and a missing molecule repeats in every cell. A real layer has a range of gaps, and boundaries and dirt, and can spread aside to make room. A co-reactant can also change it, as by hydrolysing a silane's remaining ligands. So these numbers don't say whether a real film grows. No barrier in a layer has been checked against a measurement. Forty cases on layers were searched again, from another seed and with twice the effort. In r²SCAN+rVV10, 76 bound states moved by 0.06 eV on average (5% of the binding), and three were lower by 0.2 to 0.9 eV. 126 reactions' tops moved by 0.15 eV (13% of their mean distance from the gas's level): 12 were lower by 0.2 to 1.3 eV, and 14 higher by 0.2 to 1.0. So the fastest rate at 250 °C moved over a hundredfold on 17 of 75 faces. Both searches share their potentials and their rules for sites, and can miss the same path. These are calculated steps on ideal slabs, and no forecast of whether or where a film grows, even where the methods agree. A rule that we built on such steps called 22 of 50 published cases of selective deposition rightly (44%), where always saying “no selectivity” gets 25."], "members": [{"member": "Hf(NMe₂)₄ [tetrakis(dimethylamido)hafnium]", "note": "Hf(NMe₂)₄ → C₈H₂₃HfN₄* + H*, by C–H scission. Its product has a HfC₈H₂₃N₄ with no bond to the face or the layer. Whether that would stay wasn't calculated.", "r²SCAN+rVV10": 0.03, "rev-vdW-DF2": 0.06, "optB88-vdW": -0.33}, {"member": "HfCl₄ [hafnium tetrachloride]", "note": "[C₆H₅N]H* + HfCl₄ → [C₆H₅N]HfCl₃* + HCl, where the inhibitor's group is in square brackets. Its top is a constrained structure, and no saddle. The path was still rising at its top, so the true one may be higher, unless that rise was only the springs' strain. Somewhere on its path other bonds changed too, or an inhibitor was pushed up.", "r²SCAN+rVV10": 0.49, "rev-vdW-DF2": 0.62, "optB88-vdW": 0.51}, {"member": "MoCl₅ [molybdenum pentachloride]", "note": "No further reaction was searched, since in the learned potential the precursor reacts freely with the face itself. The products of scission of its Mo–Cl bond didn't keep their bonds as DFT relaxed them."}, {"member": "MoO₂Cl₂ [dichlorodioxomolybdenum]", "note": "MoO₂Cl₂ → MoOCl₂* + O*. Its top is a constrained structure, and no saddle.", "r²SCAN+rVV10": -1.13, "rev-vdW-DF2": -0.87, "optB88-vdW": -1.04}, {"member": "Ru(EtCp)₂ [bis(ethylcyclopentadienyl)ruthenium]", "note": "Ru(EtCp)₂ → C₁₄H₁₇Ru* + H*, by C–H scission.", "r²SCAN+rVV10": -0.12, "rev-vdW-DF2": -0.06, "optB88-vdW": -0.37}, {"member": "Ru(tmm)(CO)₃ [tricarbonyl(trimethylenemethane)ruthenium]", "note": "Ru(tmm)(CO)₃ → Ru(tmm)(CO)₂* + CO*.", "r²SCAN+rVV10": 0.56, "rev-vdW-DF2": 0.7, "optB88-vdW": 0.56}], "agreement": {"margin": 0.1, "all methods": {"on_each_member's_sign": {"agree": 3, "disagree": 0, "too_close_to_tell": 2}, "on_each_pair's_order": {"agree": 8, "disagree": 0, "too_close_to_tell": 2}}, "rev-vdW-DF2 against r²SCAN+rVV10": {"on_each_member's_sign": {"agree": 3, "disagree": 0, "too_close_to_tell": 2}, "on_each_pair's_order": {"agree": 9, "disagree": 0, "too_close_to_tell": 1}, "mean_difference": 0.124, "mean_absolute_difference_as_percent_of_the_mean_size": 26.6, "mean_absolute_difference_in_changes_between_members_as_percent_of_their_mean_size": 13.5}, "optB88-vdW against r²SCAN+rVV10": {"on_each_member's_sign": {"agree": 4, "disagree": 0, "too_close_to_tell": 1}, "on_each_pair's_order": {"agree": 8, "disagree": 0, "too_close_to_tell": 2}, "mean_difference": -0.1, "mean_absolute_difference_as_percent_of_the_mean_size": 30.9, "mean_absolute_difference_in_changes_between_members_as_percent_of_their_mean_size": 29.3}}}]}